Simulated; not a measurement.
{"formula": "LaNi4Ir", "space_group": "Cmmm", "property": "plasma frequency and Fermi velocity", "method": {"name": "r²SCAN", "program": "The DFT code and BoltzTraP2 26.3.1", "known_error": "In our tests on 28 metals, its plasma frequencies missed the measured ones by 13% in the median and were mostly too high, most of all in the magnets Fe and FeSn, at 1.7 and 2.6 times the measured."}, "notes": ["BoltzTraP2 interpolated the bands from 2655 irreducible k-points. The sums over the Fermi surface are at 300 K, without spin–orbit coupling. The plasma frequency is Drude's, unscreened. All electrons are taken to have one mean free path λ, which isn't calculated. Correlations that make electrons heavier are left out.", "These are the figures of the magnetic order that is given, and can change much with that order."], "caution": "The crystal's structure or ground state is in some doubt; see the notes after the results.", "values": {"plasma_frequency_eV": 3.77, "rms_fermi_velocity_1e5_m_per_s": 3.23, "resistivity_times_mean_free_path_1e-16_ohm_m2": 12.3, "lowest_plasma_frequency_eV": 3.15, "highest_plasma_frequency_eV": 4.12, "resistivity_times_mean_free_path_along_best_axis_1e-16_ohm_m2": 10.4, "resistivity_times_mean_free_path_along_worst_axis_1e-16_ohm_m2": 16.1, "spin_polarisation_of_current_percent": 2}, "structure": {"cell": {"a": 4.965, "b": 8.919, "c": 3.986}, "sites": [["La", "2a", 0, 0, 0], ["Ni", "4f", 0.25, 0.25, 0.5], ["Ni", "4i", 0, 0.3251, 0], ["Ir", "2c", 0.5, 0, 0.5]], "relaxed_in": "r²SCAN", "starting_structure": "a guess, made by putting other elements into another crystal's structure, and relaxing or resizing it with learned potentials"}, "ground_state": {"method": "r²SCAN", "program": "dft", "energy_above_hull_meV_per_atom": 3, "magnetic_order": "ferromagnetic"}, "notes_on_the_results": {"notes": ["The plasma frequency is 4.12 eV along c, 3.96 along b and 3.15 along a, with a root mean square of 3.77.", "The resistivity times λ is 10.4 × 10⁻¹⁶ Ω m² along c, 11.7 along b and 16.1 along a, with a harmonic mean of 12.3.", "The mean plasma frequency is 2.69 eV for the majority spin and 2.63 eV for the minority spin, which add in squares. In these sums the two spins have 0.31 and 0.46 states per eV and atom, with root-mean-square velocities of 3.63 and 2.92 × 10⁵ m/s. With one relaxation time, the current's spin polarisation is 2%, in favour of the majority spin.", "The remaining notes are on the crystal's structure and ground state.", "DFT often gives a metal weak moments that the real one lacks, so this one's may not be real."]}, "run_times": {"this_property": ["r²SCAN single point with band energies, 11 runs (6 atoms, 960 k-points, spin-polarised): from 12 s (bands at 482 k-points) to 25 s (bands at 320 k-points) on 16 vCPUs (AMD EPYC), summing to 3.7 min.", "BoltzTraP2, band interpolation and Boltzmann transport, 4 runs (6 atoms, 13 bands): from 7 s (150 irreducible k-points) to 57 s (2,655 irreducible k-points) on 4 vCPUs (AMD EPYC), summing to 88 s.", "Together these used 65 vCPU-minutes."]}}